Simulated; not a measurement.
{"material": "R-3m Pt₂Te₃(0001) on P2₁3 RuGe(100)", "family": "metals on semiconductors and insulators", "design": {"substrate": "RuGe", "film": "Pt2Te3", "fit": 1}, "method": "One abrupt interface between two stoichiometric slabs in vacuum, at 0 K, with the film strained to the substrate. Each crystal was relaxed beforehand in r²SCAN+rVV10 in VASP. The learned potential PET-MAD ranked its faces and endings, and with D3 chose the arrangement, and but for a ferromagnet set the film's thinning and inner displacements and each slab's far face, which DFT holds as they are. r²SCAN+rVV10 in our DFT code (PAW, 480 eV, dipole correction) relaxed up to 6 Å on each side of the interface, and the same atoms of each slab alone, for up to three pairs of endings. The values are those of the pair with the highest work of separation less what its two cuts cost in the potential. Band edges are those of the unstrained bulk crystals in HSE06, plus any spin–orbit shift from r²SCAN in VASP, lined up by the atoms' potentials in each slab's middle, and followed to the interface along any field there.", "check_against_measurements": {"summary": "The barriers were compared with published measurements on 249 pairs, whatever face was measured and with a pair's two barriers related by its measured gap, and were 0.45 eV off for electrons and 0.53 for holes (root mean square), with the largest misses on wide gaps. Their differences between two substrates under one metal beat predicting none, though for electrons only narrowly without the gaps of over 5 eV, but those between two metals on one substrate didn't: they were 0.44 eV off against 0.38, though 70% of those measured at 0.2 eV or more had the right sign. The works were compared with those of 62 pairs, mostly from liquid drops on ceramics or glass and then raised by 28% (the median by which the solid metals' calculated surface energies exceed their liquids' measured surface tensions), and were 0.76 J/m² too high on average, most of all on nitrides, SiC and diamond, and their differences were worse than predicting none (1.04 against 0.54 J/m²). The dipole is unchecked. Where two metals' barriers were calculated to differ by 0.65 eV or more, the measured difference was typically a third of that, so a ranking of metals is the calculation's, and may not hold in real contacts. The 25 electron barriers that were calculated at 0.6 eV or less, with 1.5 eV or more for holes, were 0.5 eV too low on average. About a fifth of the library was added after this comparison: most of its magnets, ordered alloys and semimetals, every crystal of over 24 atoms, and those with Pr, Nd or a noble gas. Eleven electron barriers with those metals, seven of them Cr's, were then 0.77 eV off, or 0.43 without Cr on BN, which was 2.2 eV too low. Three more were stopped unfinished.", "properties": {"electron barrier": {"bar": "missed, with an error in a change of substrate of 0.63 eV, against a bar of 0.40 and 1.31 for predicting no change", "least_change_taken_as_resolved": "0.65 eV"}, "hole barrier": {"bar": "missed, with an error in a change of substrate of 0.80 eV, against a bar of 0.40 and 1.71 for predicting no change", "least_change_taken_as_resolved": "0.8 eV"}}, "failed": {"a barrier's change between two metals on one substrate": "an error of 0.44 eV, against a bar of 0.40 and 0.38 for predicting no change", "work of separation": "an error in a change of 1.04 J/m², against a bar of 0.45 and 0.54 for predicting no change"}}, "known_limit": "Against measurements of liquid metals on crystals with a gap, this method's works of separation did worse than predicting no change. They are those of ideal, clean faces, and can be many times the measured ones, above all on diamond, SiC and nitrides.", "warnings": ["Nothing tests whether the two crystals would react, or whether this interface could be grown. Other faces, endings or oxygen contents can give very different values."], "caution": "Some of these results are doubtful; see the notes after them.", "substrate": {"formula": "RuGe", "space_group": "P2_13", "lattice_lengths_A": [4.843, 4.843, 4.843], "face": "(100)", "cells_in_the_ending": 1, "outer_planes_before_relaxing": "RuGe, RuGe at 1.1 Å, RuGe at 2.5 Å", "hse06_gap_eV": 0.55, "spin_orbit_coupling_included": true, "bare_ionisation_energy_eV": 4.9, "bare_electron_affinity_eV": 4.35}, "film": {"formula": "Pt2Te3", "space_group": "R-3m", "lattice_lengths_A": [4.014, 4.014, 51.778], "face": "(0001)", "cells_in_the_ending": 1, "outer_planes_before_relaxing": "Te, Pt at 1.4 Å, Te at 2.7 Å", "bare_work_function_eV": 4.7}, "fit": "5 cells of Pt₂Te₃(0001) on 3 of RuGe(100), with [10-10] along [011], in 70.4 Å² and 170 atoms; the film is strained by +2.4% and −1.5% in the plane and −0.3% along its normal", "values": {"electron_barrier_eV": 0.35, "hole_barrier_eV": 0.2, "work_of_separation_J_per_m2": 1.25, "shortest_distance_across_A": 2.52, "interface_dipole_eV": 0.0}, "standard_errors": {"electron_barrier_eV": 0.2, "hole_barrier_eV": 0.2}, "definitions": {"electron_barrier_eV": "The substrate's conduction edge less the Fermi level.", "hole_barrier_eV": "The Fermi level less the substrate's valence edge.", "work_of_separation_J_per_m2": "The energy to part the interface into two relaxed slabs, with the film still strained.", "shortest_distance_across_A": "The shortest distance between an atom of the substrate and one of the film.", "interface_dipole_eV": "How far joining raises the film's levels against the substrate's, from where a common vacuum level puts them.", "standard_errors": "Rough allowances for tied endings, a field in a slab or charge in r²SCAN's bands. They aren't statistical, and leave out the method's own error."}, "search": ["the learned potential PET-MAD, with D3's dispersion, relaxed 32 placings, and has a work of separation of 1.46 J/m² for this one", "RuGe ends, before relaxing and in one cell of its face, in RuGe, RuGe at 1.1 Å, RuGe at 2.5 Å", "Pt₂Te₃ ends, before relaxing and in one cell of its face, in Te, Pt at 1.4 Å, Te at 2.7 Å"], "other_endings": [], "bonding": "shortest distance across 2.52 Å (Te–Ru, the film's atom first); contacts within 1.17 times their covalent radii and 0.7 Å of both atoms' shortest: Te–Ru 5.7 per nm² at 2.52–2.85 Å, Te–Ge 2.8 per nm² at 2.84–2.99 Å", "structure": {"cell_A": [[4.843, 4.843, 0.0], [-9.686, 4.843, 0.0], [0.0, 0.0, 53.76]], "symbols": "Ru Ge Ge Ru Ru Ge Ge Ru Ru Ge Ge Ru Ru Ge Ge Ru Ru Ge Ge Ru Ru Ge Ge Ru Ru Ge Ge Ru Ru Ge Ge Ru Ru Ge Ge Ru Ru Ge Ge Ru Ru Ge Ge Ru Ru Ge Ge Ru Ru Ge Ge Ru Ru Ge Ge Ru Ru Ge Ge Ru Ru Ge Ge Ru Ru Ge Ge Ru Ru Ge Ge Ru Ru Ge Ge Ru Ru Ge Ge Ru Ru Ge Ge Ru Ru Ge Ge Ru Ru Ge Ge Ru Ru Ge Ge Ru Ru Ge Ge Ru Ru Ge Ge Ru Ru Ge Ge Ru Ru Ge Ge Ru Ru Ge Ge Ru Ru Ge Ge Ru Te Pt Te Te Pt Pt Te Te Pt Te Te Pt Te Te Pt Pt Te Te Pt Te Te Pt Te Te Pt Pt Te Te Pt Te Te Pt Te Te Pt Pt Te Te Pt Te Te Pt Te Te Pt Pt Te Te Pt Te", "substrate_atoms": 120, "positions_from_the_learned_potential_A": [[-3.27, 5.58, 7.2], [-3.99, 7.99, 7.1], [-0.85, 5.59, 7.83], [-1.67, 7.95, 8.09], [-4.22, 9.04, 9.41], [-3.19, 6.52, 9.49], [-6.47, 4.06, 10.36], [-0.61, 6.65, 10.52], [-3.04, 5.48, 11.75], [-4.05, 8.06, 11.93], [-0.79, 5.63, 12.77], [-1.8, 7.89, 12.94], [-4.22, 9.06, 14.18], [-3.21, 6.47, 14.35], [-6.47, 4.05, 15.19], [-0.62, 6.64, 15.36], [-3.04, 5.46, 16.6], [-4.05, 8.06, 16.77], [-0.79, 5.63, 17.61], [-1.8, 7.89, 17.78], [-4.22, 9.06, 19.02], [-3.21, 6.47, 19.2], [-6.47, 4.05, 20.03], [-0.62, 6.64, 20.2], [-3.04, 5.46, 21.45], [-4.05, 8.06, 21.62], [-0.79, 5.63, 22.45], [-1.8, 7.89, 22.62], [-4.22, 9.06, 23.87], [-3.21, 6.47, 24.04], [-6.49, 4.06, 24.88], [-0.62, 6.64, 25.03], [-3.0, 5.44, 26.28], [-4.1, 8.07, 26.47], [-0.72, 5.61, 27.28], [-1.83, 7.91, 27.32], [-4.1, 9.07, 28.8], [-3.26, 6.52, 28.93], [-6.47, 4.2, 29.53], [-0.86, 6.68, 29.65], [-8.11, 5.58, 7.2], [0.85, 3.15, 7.1], [-5.69, 5.59, 7.83], [-6.52, 7.95, 8.09], [0.63, 4.19, 9.41], [1.65, 1.68, 9.49], [3.21, 4.06, 10.36], [-5.46, 6.65, 10.52], [-7.88, 5.48, 11.75], [0.79, 3.21, 11.93], [-5.63, 5.63, 12.77], [3.04, 3.04, 12.94], [0.62, 4.22, 14.18], [1.63, 1.63, 14.35], [3.21, 4.05, 15.19], [-5.46, 6.64, 15.36], [-7.89, 5.46, 16.6], [0.79, 3.21, 16.77], [-5.63, 5.63, 17.61], [3.04, 3.04, 17.78], [0.62, 4.22, 19.02], [1.63, 1.63, 19.2], [3.21, 4.05, 20.03], [-5.46, 6.64, 20.2], [-7.89, 5.46, 21.45], [0.79, 3.21, 21.62], [-5.63, 5.63, 22.45], [3.04, 3.04, 22.62], [0.62, 4.22, 23.87], [1.63, 1.63, 24.04], [3.19, 4.06, 24.88], [-5.46, 6.64, 25.04], [-7.9, 5.47, 26.3], [0.75, 3.21, 26.52], [-5.6, 5.6, 27.27], [3.04, 3.08, 27.38], [0.74, 4.21, 28.83], [1.58, 1.73, 28.97], [3.21, 4.13, 29.65], [-5.64, 6.56, 29.64], [1.58, 5.58, 7.2], [-3.99, 3.15, 7.1], [-0.85, 0.75, 7.83], [-1.67, 3.1, 8.09], [-4.22, 4.19, 9.41], [-3.19, 1.68, 9.49], [-1.63, 4.06, 10.36], [-0.61, 1.8, 10.52], [1.81, 5.48, 11.75], [-4.05, 3.21, 11.93], [-0.79, 0.79, 12.77], [-1.8, 3.04, 12.94], [-4.22, 4.22, 14.18], [-3.21, 1.63, 14.35], [-1.63, 4.05, 15.19], [-0.62, 1.8, 15.36], [1.8, 5.46, 16.6], [-4.05, 3.21, 16.77], [-0.79, 0.79, 17.61], [-1.8, 3.04, 17.78], [-4.22, 4.22, 19.02], [-3.21, 1.63, 19.2], [-1.63, 4.05, 20.03], [-0.62, 1.8, 20.2], [1.8, 5.46, 21.45], [-4.05, 3.21, 21.62], [-0.79, 0.79, 22.45], [-1.8, 3.04, 22.62], [-4.22, 4.22, 23.87], [-3.21, 1.63, 24.04], [-1.63, 4.04, 24.87], [-0.62, 1.79, 25.07], [1.78, 5.45, 26.31], [-4.02, 3.18, 26.43], [-0.77, 0.75, 27.35], [-1.77, 3.0, 27.46], [-4.1, 4.17, 28.66], [-3.24, 1.7, 29.05], [-1.67, 4.29, 29.57], [-0.79, 1.66, 29.99], [-9.29, 4.7, 46.66], [3.0, 5.37, 45.27], [-6.02, 7.97, 43.9], [-9.22, 4.78, 41.21], [3.07, 5.45, 40.02], [-0.14, 2.24, 38.56], [-9.16, 4.84, 37.36], [3.17, 5.51, 34.75], [-5.9, 8.15, 33.36], [-9.16, 4.88, 31.79], [-2.51, 2.77, 46.66], [-4.75, 3.43, 45.27], [0.76, 6.04, 43.9], [-2.44, 2.85, 41.21], [-4.68, 3.52, 40.02], [-3.05, 5.14, 38.56], [-2.38, 2.9, 37.36], [-4.57, 3.59, 34.79], [0.89, 6.16, 33.46], [-2.3, 2.86, 31.95], [1.36, 3.74, 46.66], [-0.88, 4.4, 45.27], [-0.21, 2.16, 43.9], [1.43, 3.82, 41.21], [-0.8, 4.48, 40.02], [0.82, 6.11, 38.56], [1.49, 3.87, 37.36], [-0.77, 4.53, 34.78], [-0.09, 2.29, 33.34], [1.48, 3.98, 31.98], [-5.42, 5.67, 46.66], [-7.66, 6.34, 45.27], [-6.99, 4.1, 43.9], [-5.35, 5.75, 41.21], [-7.58, 6.42, 40.02], [-5.96, 8.05, 38.56], [-5.29, 5.81, 37.36], [-7.54, 6.5, 34.7], [-6.84, 4.27, 33.36], [-5.22, 5.94, 32.06], [-1.54, 6.64, 46.66], [-3.78, 7.31, 45.27], [-3.12, 5.07, 43.9], [-1.47, 6.72, 41.21], [-3.71, 7.39, 40.02], [-6.92, 4.17, 38.56], [-1.41, 6.78, 37.36], [-3.65, 7.53, 34.74], [-2.96, 5.23, 33.38], [-1.29, 6.84, 32.11]], "relaxed_positions_A": [[-3.27, 5.58, 7.2], [-3.99, 7.99, 7.1], [-0.85, 5.59, 7.83], [-1.67, 7.95, 8.09], [-4.22, 9.04, 9.41], [-3.19, 6.52, 9.49], [-6.47, 4.06, 10.36], [-0.61, 6.65, 10.52], [-3.04, 5.48, 11.75], [-4.05, 8.06, 11.93], [-0.79, 5.63, 12.77], [-1.8, 7.89, 12.94], [-4.22, 9.06, 14.18], [-3.21, 6.47, 14.35], [-6.47, 4.05, 15.19], [-0.62, 6.64, 15.36], [-3.04, 5.46, 16.6], [-4.05, 8.06, 16.77], [-0.79, 5.63, 17.61], [-1.8, 7.89, 17.78], [-4.22, 9.06, 19.02], [-3.21, 6.47, 19.2], [-6.47, 4.05, 20.03], [-0.62, 6.64, 20.2], [-3.04, 5.46, 21.45], [-4.05, 8.06, 21.62], [-0.79, 5.63, 22.45], [-1.8, 7.89, 22.62], [-4.22, 9.06, 23.87], [-3.21, 6.47, 24.04], [-6.48, 4.06, 24.88], [-0.61, 6.64, 25.01], [-3.02, 5.45, 26.27], [-4.09, 8.07, 26.44], [-0.76, 5.64, 27.28], [-1.82, 7.91, 27.32], [-4.11, 9.04, 28.69], [-3.25, 6.54, 28.97], [-6.48, 4.2, 29.54], [-0.84, 6.69, 29.68], [-8.11, 5.58, 7.2], [0.85, 3.15, 7.1], [-5.69, 5.59, 7.83], [-6.52, 7.95, 8.09], [0.63, 4.19, 9.41], [1.65, 1.68, 9.49], [3.21, 4.06, 10.36], [-5.46, 6.65, 10.52], [-7.88, 5.48, 11.75], [0.79, 3.21, 11.93], [-5.63, 5.63, 12.77], [3.04, 3.04, 12.94], [0.62, 4.22, 14.18], [1.63, 1.63, 14.35], [3.21, 4.05, 15.19], [-5.46, 6.64, 15.36], [-7.89, 5.46, 16.6], [0.79, 3.21, 16.77], [-5.63, 5.63, 17.61], [3.04, 3.04, 17.78], [0.62, 4.22, 19.02], [1.63, 1.63, 19.2], [3.21, 4.05, 20.03], [-5.46, 6.64, 20.2], [-7.89, 5.46, 21.45], [0.79, 3.21, 21.62], [-5.63, 5.63, 22.45], [3.04, 3.04, 22.62], [0.62, 4.22, 23.87], [1.63, 1.63, 24.04], [3.21, 4.06, 24.88], [-5.46, 6.64, 25.03], [-7.9, 5.49, 26.27], [0.74, 3.21, 26.49], [-5.62, 5.6, 27.29], [3.01, 3.07, 27.37], [0.68, 4.21, 28.73], [1.59, 1.71, 28.99], [3.21, 4.09, 29.67], [-5.63, 6.57, 29.67], [1.58, 5.58, 7.2], [-3.99, 3.15, 7.1], [-0.85, 0.75, 7.83], [-1.67, 3.1, 8.09], [-4.22, 4.19, 9.41], [-3.19, 1.68, 9.49], [-1.63, 4.06, 10.36], [-0.61, 1.8, 10.52], [1.81, 5.48, 11.75], [-4.05, 3.21, 11.93], [-0.79, 0.79, 12.77], [-1.8, 3.04, 12.94], [-4.22, 4.22, 14.18], [-3.21, 1.63, 14.35], [-1.63, 4.05, 15.19], [-0.62, 1.8, 15.36], [1.8, 5.46, 16.6], [-4.05, 3.21, 16.77], [-0.79, 0.79, 17.61], [-1.8, 3.04, 17.78], [-4.22, 4.22, 19.02], [-3.21, 1.63, 19.2], [-1.63, 4.05, 20.03], [-0.62, 1.8, 20.2], [1.8, 5.46, 21.45], [-4.05, 3.21, 21.62], [-0.79, 0.79, 22.45], [-1.8, 3.04, 22.62], [-4.22, 4.22, 23.87], [-3.21, 1.63, 24.04], [-1.63, 4.04, 24.88], [-0.63, 1.79, 25.06], [1.78, 5.46, 26.28], [-4.05, 3.19, 26.45], [-0.81, 0.75, 27.36], [-1.81, 2.99, 27.46], [-4.1, 4.19, 28.66], [-3.24, 1.67, 29.08], [-1.69, 4.29, 29.59], [-0.77, 1.59, 29.95], [-9.22, 4.81, 46.77], [3.07, 5.48, 45.39], [-5.96, 8.08, 44.02], [-9.15, 4.89, 41.33], [3.14, 5.56, 40.13], [-0.08, 2.35, 38.67], [-9.09, 4.95, 37.48], [3.22, 5.63, 34.91], [-5.83, 8.26, 33.52], [-9.18, 5.1, 31.98], [-2.44, 2.88, 46.77], [-4.68, 3.54, 45.39], [0.82, 6.15, 44.02], [-2.37, 2.96, 41.33], [-4.61, 3.63, 40.13], [-2.98, 5.25, 38.67], [-2.31, 3.01, 37.48], [-4.49, 3.68, 34.84], [0.97, 6.27, 33.53], [-2.16, 2.93, 32.04], [1.43, 3.85, 46.77], [-0.81, 4.51, 45.39], [-0.14, 2.27, 44.02], [1.5, 3.93, 41.33], [-0.74, 4.59, 40.13], [0.89, 6.22, 38.67], [1.56, 3.98, 37.48], [-0.7, 4.66, 34.88], [-0.0, 2.41, 33.54], [1.61, 4.05, 32.19], [-5.35, 5.78, 46.77], [-7.59, 6.45, 45.39], [-6.92, 4.21, 44.02], [-5.28, 5.86, 41.33], [-7.52, 6.53, 40.13], [-5.89, 8.16, 38.67], [-5.22, 5.92, 37.48], [-7.43, 6.57, 34.86], [-6.76, 4.37, 33.43], [-5.18, 6.07, 32.13], [-1.47, 6.75, 46.77], [-3.71, 7.42, 45.39], [-3.05, 5.18, 44.02], [-1.41, 6.83, 41.33], [-3.64, 7.5, 40.13], [-6.86, 4.28, 38.67], [-1.35, 6.89, 37.48], [-3.57, 7.61, 34.83], [-2.9, 5.31, 33.42], [-1.23, 6.93, 32.16]], "largest_force_eV_per_A": 0.064}, "notes_on_the_results": {"warnings": ["Alone, the slab of RuGe has states deep in its gap, as a face that isn't fully reconstructed does. Its bare levels, the dipole and the work may therefore be far from a real surface's.", "The Fermi level has reached r²SCAN's own valence band, whose carriers hold it back, so the barriers are less sure. The edges are read just behind the relaxed atoms."]}, "run_times": ["structure search with the learned potential PET-MAD and D3 (170 atoms): 227 s on 16 vCPUs (AMD EPYC).", "r²SCAN+rVV10 potentials and edges of a bulk crystal in our DFT code (8 atoms): 8 s on 16 vCPUs (AMD EPYC).", "HSE06 band edges of a bulk crystal in our DFT code (8 atoms): 30 s on 16 vCPUs (Intel Xeon).", "r²SCAN+rVV10 relaxation of a slab in our DFT code, 3 runs (50 to 170 atoms): 65 to 1,120 s each on 16 vCPUs (AMD EPYC, Intel Xeon).", "r²SCAN+rVV10 single point of a slab in our DFT code, 2 runs (120 to 170 atoms): 197 to 534 s each on 60 vCPUs (AMD EPYC).", "r²SCAN+rVV10 single point of a slab in our DFT code (50 atoms): 85 s on 16 vCPUs (AMD EPYC)."]}